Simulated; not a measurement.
{"property": "how strain changes a point defect's energies", "host": "monoclinic ZrO2", "formula": "ZrO2", "defect": "La on a site of Zr paired with an interstitial H", "symbol": "La_Zr–H_i", "method": "Plane-wave PAW DFT, in a supercell of 144 sites with one k-point away from Γ, Gaussian smearing of 0.01 eV and no symmetry, at 0 K and without vibrations, dispersion or spin–orbit coupling. Each charge starts from its own lowest site, structure and spin, which a search of many sites, rebonded shapes and random moves had found in r²SCAN and HSE06, without strain and with an older build. HSE06 relaxed the atoms to 0.005 eV/Å without strain, and to 0.01 at each strain of the series. DD-r²SCAN and r²SCAN each moved the atoms again, without strain. Each method has its own lattice and elastic constants, and its cutoff's middle is 510 eV in HSE06, 570 eV in DD-r²SCAN and 570 eV in r²SCAN. DD-r²SCAN is a dielectric-dependent global hybrid on r²SCAN, whose 20.6% of exact exchange is the inverse of r²SCAN's optical permittivity. Each relaxed cell was searched for lower electronic states. A strained one starts from the unstrained structure and magnetic order, so another form may come lower under strain. Dipoles come from the stress less the perfect supercell's, averaged over the defect's own symmetry. Charged formation energies have Kumagai and Oba's correction, with r²SCAN's static permittivity and its slope in the strain. Their dipoles take the band edge's own slope, in place of the program's estimated offset.", "known_error": "Against measurements, and as a share of their mean size, HSE06 missed the volumes of 12 dopants in Si, Ge, GaAs and diamond by 20% on average, the pressure shifts of 16 levels in Si, Ge, GaAs and InP by 19%, and the traceless dipoles of 6 defects in Si and diamond by 26%, with every clear sign right. Most of those levels' shifts are largely the band's own. No other host was checked, and so no oxide or nitride.", "definitions": "Strain and stress are positive in tension. The conventional cell's a lies along x and its b in the plane of x and y, and tensors are listed as xx, yy, zz, yz, xz and xy. The elastic dipole is minus the formation energy's slope in the strain, with the atoms' chemical potentials fixed. The relaxation volume is that energy's slope in the pressure, where 1 Å³ is 6.24 meV/GPa. It's the crystal's change of volume at a fixed number of sites. An atom's listed neighbours are only its nearest, and may leave out bonds that are over about a tenth longer. A charged defect's values depend on where its electrons go, and have the Fermi level tied to the valence band's top unless they name the conduction band. Where a strain splits either edge, dipoles and slopes take its mean, while the series takes the highest valence state and the lowest conduction one. Under biaxial strain the crystal is a film on the named plane with a free face, and under uniaxial stress a bar along the named direction with free sides, both by linear elasticity. The values hold only for the printed form and its copies under the host's symmetry. Any form on an unlike site or along an unlike bond wasn't strained, though it can lie close in energy and have slopes of the other sign.", "notes": ["By the search it can also take the charge +1 and +2, at which it wasn't strained.", "At a biaxial strain of -2% in HSE06, the charge -2 may have changed its form, as an atom moved 0.71 Å and its energy is 78 meV lower than the stresses account for."], "host_crystal": {"space_group": "P2_1/c", "a_b_c_Å": {"HSE06": [5.15, 5.197, 5.323], "DD-r²SCAN": [5.135, 5.199, 5.305], "r²SCAN": [5.153, 5.225, 5.33]}, "β_in_HSE06_degrees": 99.6, "volume_per_atom_Å3": {"HSE06": 11.71, "DD-r²SCAN": 11.65, "r²SCAN": 11.8}, "bulk_modulus_GPa": {"HSE06": 203, "DD-r²SCAN": 185, "r²SCAN": 176}, "elastic_constants_in_HSE06_GPa": {"C11": 344, "C12": 177, "C13": 107, "C15": 45, "C22": 393, "C23": 170, "C25": -6, "C33": 293, "C35": 1, "C44": 87, "C46": -10, "C55": 92, "C66": 130}, "band_gap_eV": {"HSE06": 5.3, "DD-r²SCAN": 6.02, "r²SCAN": 4.15}, "gap_under_pressure_meV_per_GPa": {"HSE06": -3.6, "DD-r²SCAN": 1.9, "r²SCAN": 0.8}, "dipole_to_add_per_unit_charge_for_the_conduction_band_in_HSE06_eV": [0.1, 3.7, -3.5, 0.0, -2.1, 0.0]}, "states": [{"charge": 0, "net_spin_μB": 0, "structure_in_HSE06": {"point_group_within_0.1_Å": "1", "in_words": "One La has 7 O at 2.25 to 2.46 Å, and lies on a site of Zr, which in the perfect crystal has 7 neighbours at a mean 2.15 Å. One H lies between the sites, with 1 O at 0.97 Å. The host's other largest moves are O by 0.31 Å.", "nearest_atoms_Å": ["La -0.74 -0.86 -1.09", "H 0.76 0.89 1.06", "O 0.19 0.10 0.97", "O 0.45 0.90 -1.82", "O 1.12 -2.01 -0.56", "O -1.60 -2.40 -2.58", "O -2.03 -2.43 0.25", "O -2.00 0.35 -2.78", "O -2.42 0.42 0.10"]}, "Bader_charges_and_volumes_in_HSE06": "La +2.20 e and 16.4 Å³; H +0.61 e and 1.5 Å³; the perfect host's O -1.36 e and 12.7 Å³; the perfect host's Zr +2.73 e and 9.8 Å³", "elastic_dipole_eV": {"HSE06": [23.7, 22.3, 19.2, -0.5, 1.6, -0.4], "DD-r²SCAN": [23.6, 23.7, 17.8, -0.4, 2.2, -0.6], "r²SCAN": [22.5, 22.5, 17.0, -0.4, 2.2, -0.7]}, "relaxation_volume_Å3": {"HSE06": 16.7, "DD-r²SCAN": 17.1, "r²SCAN": 17.2}, "slopes_of_the_formation_energy": {"meV_per_%_of_biaxial_strain": {"(0 0 1)": {"HSE06": -271, "DD-r²SCAN": -284, "r²SCAN": -271}}, "meV_per_%_of_strain_under_uniaxial_stress": {"[1 0 0]": {"HSE06": -114, "DD-r²SCAN": -114, "r²SCAN": -109}}}}, {"charge": -2, "net_spin_μB": 0, "structure_in_HSE06": {"point_group_within_0.1_Å": "1", "in_words": "One La has 7 O at 2.25 to 2.49 Å and 1 H at 2.63 Å, and lies 0.21 Å from a site of Zr, which in the perfect crystal has 7 neighbours at a mean 2.15 Å. One H lies between the sites, with 2 Zr at 2.08 to 2.09 Å, 4 O at 2.25 to 2.32 Å and 1 La at 2.63 Å. One O has 2 Zr at 1.98 to 2.10 Å, 1 La at 2.29 Å and 1 H at 2.32 Å, and lies 0.73 Å from a site of O, which in the perfect crystal has 3 neighbours at a mean 2.08 Å. The host's other largest moves are O by 0.30 Å.", "nearest_atoms_Å": ["O -0.15 -0.90 -0.85", "H -1.16 0.26 0.88", "La 1.29 0.66 0.00", "Zr -1.44 -1.75 0.39", "Zr -1.84 0.33 2.84", "Zr -1.03 0.26 -2.36", "O -2.63 1.89 1.56", "O 0.27 2.56 0.67", "O -0.75 -1.36 2.39", "O -3.16 -0.75 1.35", "O 2.23 -0.87 1.48", "O 0.59 1.49 -2.11", "O 2.65 1.88 1.69", "O 3.08 1.94 -1.14", "O 2.70 -0.89 -1.35"]}, "Bader_charges_and_volumes_in_HSE06": "La +2.16 e and 16.3 Å³; H -0.56 e and 6.7 Å³; O -1.33 e and 12.0 Å³", "elastic_dipole_eV": {"HSE06": [22.3, 19.6, 13.7, -0.7, 3.1, -3.6], "DD-r²SCAN": [23.7, 19.4, 17.2, -0.7, 3.6, -3.5], "r²SCAN": [22.6, 18.4, 16.4, -0.7, 3.5, -3.3]}, "relaxation_volume_Å3": {"HSE06": 13.7, "DD-r²SCAN": 16.4, "r²SCAN": 16.5}, "relaxation_volume_with_the_Fermi_level_at_the_conduction_band_Å3": {"HSE06": 14.9, "DD-r²SCAN": 15.8, "r²SCAN": 16.3}, "slopes_of_the_formation_energy": {"meV_per_%_of_biaxial_strain": {"(0 0 1)": {"HSE06": -276, "DD-r²SCAN": -243, "r²SCAN": -232}}, "meV_per_%_of_strain_under_uniaxial_stress": {"[1 0 0]": {"HSE06": -111, "DD-r²SCAN": -127, "r²SCAN": -120}}}}], "levels": [{"transition": "(0/-2)", "above_the_valence_band_eV": {"HSE06": 4.16, "DD-r²SCAN": 4.5, "r²SCAN": 3.31}, "growth_of_its_distance_from_the_valence_band_meV_per_GPa": {"HSE06": -9, "DD-r²SCAN": -2, "r²SCAN": -2}, "growth_of_its_distance_from_the_conduction_band_meV_per_GPa": {"HSE06": 6, "DD-r²SCAN": 4, "r²SCAN": 3}}], "agreement_of_the_methods": "Each of the defect's volumes and slopes has 3 methods. Of the 9 that aren't close to zero, they agree on every sign, and their range is a median 13% of the largest size. They agree on the order of the charges' volumes.", "series_in_HSE06": {"hydrostatic_pressure": {"volume_change_%": [-1.5, 0.0, 1.5], "pressure_GPa": [2.91, 0.0, -3.05], "band_gap_eV": [5.294, 5.296, 5.311], "charge_0": {"change_in_formation_energy_meV": [304, 0, -320], "mean_distance_from_La_to_its_7_nearest_O_Å": [2.354, 2.363, 2.375], "mean_distance_from_H_to_its_1_nearest_O_Å": [0.978, 0.974, 0.972]}, "charge_-2": {"change_in_formation_energy_meV": [282, 0, -251], "mean_distance_from_La_to_its_7_nearest_O_Å": [2.377, 2.384, 2.391], "mean_distance_from_H_to_its_2_nearest_Zr_Å": [2.078, 2.083, 2.084]}, "(0/-2)_above_the_valence_band_eV": [4.146, 4.158, 4.192]}, "biaxial_strain_on_(0 0 1)": {"strain_%": [-2.0, -1.0, 0.0, 1.0, 2.0], "stress_GPa": [-8.19, -4.09, 0.0, 3.97, 7.74], "volume_change_per_unit_strain": 1.05, "band_gap_eV": [5.553, 5.396, 5.296, 5.226, 5.17], "rise_of_the_valence_top_beyond_its_mean_slope_meV": [-42, -12, 0, -10, -36], "charge_0": {"change_in_formation_energy_meV": [450, 255, 0, -275, -551], "mean_distance_from_La_to_its_7_nearest_O_Å": [2.356, 2.357, 2.363, 2.372, 2.381], "mean_distance_from_H_to_its_1_nearest_O_Å": [0.965, 0.971, 0.974, 0.976, 0.976]}, "charge_-2": {"change_in_formation_energy_meV": [419, 292, 0, -263, -504], "mean_distance_from_La_to_its_7_nearest_O_Å": [2.394, 2.381, 2.384, 2.388, 2.391], "mean_distance_from_H_to_its_2_nearest_Zr_Å": [2.446, 2.115, 2.083, 2.068, 2.052]}, "(0/-2)_above_the_valence_band_eV": [4.142, 4.176, 4.158, 4.164, 4.181]}, "uniaxial_stress_along_[1 0 0]": {"strain_%": [-1.0, 0.0, 1.0], "stress_GPa": [-2.3, 0.0, 2.43], "volume_change_per_unit_strain": 0.47, "band_gap_eV": [5.296, 5.296, 5.285], "charge_0": {"change_in_formation_energy_meV": [108, 0, -120], "mean_distance_from_La_to_its_7_nearest_O_Å": [2.362, 2.363, 2.365], "mean_distance_from_H_to_its_1_nearest_O_Å": [0.975, 0.974, 0.974]}, "charge_-2": {"change_in_formation_energy_meV": [110, 0, -115], "mean_distance_from_La_to_its_7_nearest_O_Å": [2.386, 2.384, 2.382], "mean_distance_from_H_to_its_2_nearest_Zr_Å": [2.088, 2.083, 2.074]}, "(0/-2)_above_the_valence_band_eV": [4.159, 4.158, 4.16]}}, "run_times": ["HSE06 relaxation and search for lower states of the perfect supercell, in the DFT code (144 atoms): 37 s on one H200.", "HSE06 relaxation and search for lower states, in the DFT code, 3 runs (145 atoms): 33 to 40 s each on one H100.", "HSE06 relaxations and searches for lower states under strain of the perfect supercell, in the DFT code, 2 runs (144 atoms): 54 to 107 s each on one H100.", "HSE06 relaxations and searches for lower states under strain of the perfect supercell, in the DFT code (144 atoms): 51 s on one H200.", "HSE06 relaxations and searches for lower states under strain, in the DFT code, 2 runs (145 atoms): 214 to 225 s each on one H100.", "DD-r²SCAN relaxation and search for lower states of the perfect supercell, in the DFT code (144 atoms): 49 s on one H200.", "DD-r²SCAN relaxation and search for lower states, in the DFT code, 2 runs (145 atoms): 45 to 46 s each on one H100.", "r²SCAN relaxation and search for lower states of the perfect supercell, in the DFT code (144 atoms): 147 s on 8 vCPUs (AMD EPYC).", "r²SCAN relaxation and search for lower states, in the DFT code, 2 runs (145 atoms): 253 to 291 s each on 8 vCPUs (AMD EPYC 9755)."]}